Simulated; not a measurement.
{"formula": "Zr6SiTe2", "space_group": "P-62m", "property": "plasma frequency and Fermi velocity", "method": {"name": "r²SCAN", "program": "The DFT code and BoltzTraP2 26.3.1", "known_error": "In our tests on 28 metals, its plasma frequencies missed the measured ones by 13% in the median and were mostly too high, most of all in the magnets Fe and FeSn, at 1.7 and 2.6 times the measured."}, "notes": ["BoltzTraP2 interpolated the bands from 561 irreducible k-points. The sums over the Fermi surface are at 300 K, without spin–orbit coupling. The plasma frequency is Drude's, unscreened. All electrons are taken to have one mean free path λ, which isn't calculated. Correlations that make electrons heavier are left out.", "These are the figures of the magnetic order that is given, and can change much with that order."], "caution": "The crystal's structure or ground state is in some doubt; see the notes after the results.", "structure": {"cell": {"a": 7.583, "c": 3.896}, "sites": [["Zr", "3f", 0.4, 0, 0], ["Zr", "3g", 0.7572, 0, 0.5], ["Si", "1a", 0, 0, 0], ["Te", "2d", "1/3", "2/3", 0.5]], "relaxed_in": "r²SCAN", "starting_structure": "a guess, made by putting other elements into another crystal's structure, and relaxing or resizing it with learned potentials"}, "values": {"plasma_frequency_eV": 2.08, "rms_fermi_velocity_1e5_m_per_s": 2.28, "resistivity_times_mean_free_path_1e-16_ohm_m2": 28.9, "lowest_plasma_frequency_eV": 2.01, "highest_plasma_frequency_eV": 2.11, "resistivity_times_mean_free_path_along_best_axis_1e-16_ohm_m2": 28.7, "resistivity_times_mean_free_path_along_worst_axis_1e-16_ohm_m2": 29.3, "spin_polarisation_of_current_percent": -7}, "ground_state": {"method": "r²SCAN", "program": "dft", "energy_above_hull_meV_per_atom": 39, "magnetic_order": "ferromagnetic"}, "notes_on_the_results": {"notes": ["The plasma frequency is 2.11 eV in the ab plane and 2.01 along c, with a root mean square of 2.08.", "The resistivity times λ is 28.7 × 10⁻¹⁶ Ω m² in the ab plane and 29.3 along c, with a harmonic mean of 28.9.", "The mean plasma frequency is 1.41 eV for the majority spin and 1.52 eV for the minority spin, which add in squares. In these sums the two spins have 0.43 and 0.25 states per eV and atom, with root-mean-square velocities of 1.95 and 2.77 × 10⁵ m/s. With one relaxation time, the current's spin polarisation is 7%, in favour of the minority spin.", "The remaining notes are on the crystal's structure and ground state.", "DFT often gives a metal weak moments that the real one lacks, so this one's may not be real."]}, "run_times": {"this_property": ["r²SCAN single point with band energies, 7 runs (9 atoms, 637 k-points, spin-polarised): from 19 s (bands at 49 k-points) to 45 s (bands at 320 k-points) on 16 vCPUs (AMD EPYC), summing to 4.3 min.", "BoltzTraP2, band interpolation and Boltzmann transport, 4 runs (9 atoms): from 4 s (13 bands, 49 irreducible k-points) to 10 s (13 bands, 561 irreducible k-points) on 4 vCPUs (Intel Xeon), summing to 26 s.", "Together these used 70 vCPU-minutes."]}}